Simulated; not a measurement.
{"series": "Thermal ALD from Mo((CH3)3CN)2(N(CH3)2)2 and Al(CH3)3", "what_changes": "the film or its face", "about": "These values are gathered from the members' own records, and the series may have further members that aren't given here. A pair of members is compared in the methods that have both. The methods disagree on it if two put it in opposite orders, each by more than any stated margin, and it's otherwise too close to tell if one is within that margin. Signs are counted likewise. A percentage is null where the mean size is within the margin. Agreement between methods doesn't show that they're right.", "quantities": [{"quantity": "the lowest temperature at which one dose of the precursor by itself leaves a C atom a nm² in broken ligands, in K", "methods_and_checks": ["Our own mean-field simulations of thermal ALD on one face of the film, every 25 °C from 50 to 650 °C, with rate constants from plane-wave DFT: rev-vdW-DF2's structures and vibrations, and each functional's single points. Doses are 10 Pa of the precursor for 2 s and 100 Pa of each co-reactant for 10 s. optB88-vdW is close kin to rev-vdW-DF2, and RPBE has no dispersion, which can give a molecule a false barrier to landing. The model has only the film's own surface and buries free carbon only where a quantity says so, so it can miss the decomposition that ends a real window. It assumes that by-products never return, so that an uphill cycle can run, that a dose of Si or B limits itself, and that just one layer of a compound film can react in a cycle, and mixes freely. It also assumes that H and a co-reactant's own species don't crowd the precursor's, though in DFT's layers they do. Many windows rest on that, so a note gives rev-vdW-DF2's value with shared crowding where it differs. Each cycle has its own list of steps, whose choice can change a carbon-bearing precursor's growth hundreds of times, and decide whether there is any. A full layer can jam, since a step's products need their whole size in it, which can give a false lack of growth. Growth can be very sensitive to those sizes: making one residue 7% smaller cut one cycle's a hundredfold, and giving fragments that differ only in H their own sizes, in place of one, moved some onsets by over 200 K, in several functionals alike. Growth counts as the film's where it's near its composition, the precursor doesn't go on depositing with its residues, and no one foreign solid stays favoured, with over one atom a nm² of its foreign elements on the face, through all the doses (in unlimited growth, the precursor's) of the last cycle, or of most of the last ones where they swing. One usually is after some dose, so a real film may be impure. Growth doesn't count as self-limited where a longer dose of the precursor, or of a co-reactant with Al or Zn, was found to raise the deposit steeply, to several layers. All four functionals put every checked deposition from a halide, a carbonyl or RuO4 too far uphill, by about half of its enthalpy's mean size, so a lack of growth, or etching, may be false even where they agree. This model missed our pass mark against published processes (70% of each outcome right, and temperatures within 50 K, better than guessing their median and 75% in order). So did an earlier version, whose cases guided its changes. It ran at its own doses, on flat faces, and is fitted to no case, but wasn't built blind to any. Growth counted, self-limited or not, at any temperature that the paper tried, unless one foreign solid stayed favoured. The figures are rev-vdW-DF2's. Its new cases are too few for a pass. Of 6 processes that grew the metal, it grew it in 3, but all of those are just old cases with one more dose. In 6 that grew an oxide or a nitride, it grew no metal, but nothing else either. For 7 precursors, its temperatures of decomposition were a mean 219 K from the published ones (42% of the absolute temperature; +162 K with its sign), or 120 K (23%; +40 K) if their carbon can become graphite, against 85 K for guessing their median. Many of the published ones are only upper bounds, and one is disputed. On the old cases, which are no test of the changes, it grew the metal in 19 of the 24 that did (RPBE in 4, and rev-vdW-DF2 in 2 if every adsorbate crowds every other), and wrongly in 3 of the 11 that didn't. It was off by 78 K (16%; +58 K) in 18 lowest reported temperatures of growth, against 47 K for guessing, and by 267 K (50%; +255 K) in 8 of decomposition, or 126 K (24%; +37 K) with graphite, against 86 K. Temperatures outside 50 to 650 °C count as those ends, and without graphite 9 of the 15 precursors didn't decompose below 650 °C. Most of the processes that grew the metal burn the ligands of Ru, Rh or Ir, and none confirms the model's growth from a chloride, or of a silicide or an aluminide. The model also missed our pass mark on published processes for Co, Cu, Ni, Pt, W and four nitrides, with no silicide or aluminide among them. They were listed beforehand, but the model was then changed after runs on closely related cycles, and a few weren't calculated. In rev-vdW-DF2 it grew the metal in 13 of 15 that did (7 if every adsorbate crowds every other, and 4 in RPBE), though two of those were only a Cu precursor's own decomposition. The count stayed at 13 until more of nitrogen's steps were added, which made it 14, but that came after these results had been seen, so the gain is no test. It grew the metal in just 2 of 12 more that had been set aside as poorer tests. It grew a conducting nitride in 2 of 10 that did, and only from 450 °C. Of 28 that gave an oxide, another nitride or nothing, it wrongly grew the conductor in 11 (4 with that crowding), and nothing in 14. With O₂ or O₃ as the only co-reactant, all 12 processes of Co, Cu, Ni and W really gave oxides, but it gave the metal in 7. It was off by a mean 122 K (23% of the absolute temperature; +89 K with its sign) in 11 lowest reported temperatures of growth, most of all on the nitrides, against 79 K for guessing their median. In 11 temperatures of decomposition, many only bounds and none on Cu or Ni, it was off by 264 K (51%; +264 K), or 135 K (26%; +84 K) with graphite, against 66 K. Those figures count as 650 °C the 2 that didn't grow below that, and the 7 that didn't decompose (1 with graphite)."], "members": [{"member": "Mo(110)", "note": "None up to 923 K in RPBE. Perhaps lower in rev-vdW-DF2, r²SCAN+rVV10 and optB88-vdW. The precursor's carbon has no sink in the model's main runs, so any that stays shuts the face, and limits the growth by assumption. A lack of deposition by the precursor alone, or a window's upper end, is therefore no sign that it's stable. In the other limit, if its carbon can also become graphite with no barrier, which may be too easy, the precursor alone first goes on depositing at 550 °C in rev-vdW-DF2. Only bare C atoms and chains become graphite, so any other fragments can jam the face, and delay that by over 100 K. Near or below the simulated amounts of C*, DFT's layers rebuild the face or react, so their saturation is unsure, and a real face may go on reacting.", "rev-vdW-DF2": 323.0, "r²SCAN+rVV10": 323.0, "optB88-vdW": 323.0}, {"member": "Mo(111)", "note": "None up to 923 K in RPBE. Perhaps lower in rev-vdW-DF2, r²SCAN+rVV10 and optB88-vdW. The precursor's carbon has no sink in the model's main runs, so any that stays shuts the face, and limits the growth by assumption. A lack of deposition by the precursor alone, or a window's upper end, is therefore no sign that it's stable. In the other limit, if its carbon can also become graphite with no barrier, which may be too easy, the precursor alone first goes on depositing at 225 °C in rev-vdW-DF2. Only bare C atoms and chains become graphite, so any other fragments can jam the face, and delay that by over 100 K.", "rev-vdW-DF2": 323.0, "r²SCAN+rVV10": 323.0, "optB88-vdW": 323.0}, {"member": "Mo(321)", "note": "Perhaps lower in rev-vdW-DF2, r²SCAN+rVV10, optB88-vdW and RPBE. In the model all sites are alike, and each fragment and top has the best place that was found, so on this face every site can act as the step's edge, and the terraces have no paths of their own. The precursor's carbon has no sink in the model's main runs, so any that stays shuts the face, and limits the growth by assumption. A lack of deposition by the precursor alone, or a window's upper end, is therefore no sign that it's stable. In the other limit, if its carbon can also become graphite with no barrier, which may be too easy, the precursor alone first goes on depositing at 325 °C in rev-vdW-DF2. Only bare C atoms and chains become graphite, so any other fragments can jam the face, and delay that by over 100 K. Near or below the simulated amounts of C*, DFT's layers rebuild the face or react, so their saturation is unsure, and a real face may go on reacting.", "rev-vdW-DF2": 323.0, "r²SCAN+rVV10": 323.0, "optB88-vdW": 323.0, "RPBE": 323.0}], "agreement": {"margin": 25.0, "all methods but RPBE": {"on_each_member's_sign": {"agree": 3, "disagree": 0}, "on_each_pair's_order": {"agree": 0, "disagree": 0, "too_close_to_tell": 3}}, "all methods": {"on_each_member's_sign": {"agree": 3, "disagree": 0}, "on_each_pair's_order": {"agree": 0, "disagree": 0, "too_close_to_tell": 3}}, "r²SCAN+rVV10 against rev-vdW-DF2": {"on_each_member's_sign": {"agree": 3, "disagree": 0}, "on_each_pair's_order": {"agree": 0, "disagree": 0, "too_close_to_tell": 3}, "mean_difference": 0.0, "mean_absolute_difference_as_percent_of_the_mean_size": 0.0, "mean_absolute_difference_in_changes_between_members_as_percent_of_their_mean_size": null}, "optB88-vdW against rev-vdW-DF2": {"on_each_member's_sign": {"agree": 3, "disagree": 0}, "on_each_pair's_order": {"agree": 0, "disagree": 0, "too_close_to_tell": 3}, "mean_difference": 0.0, "mean_absolute_difference_as_percent_of_the_mean_size": 0.0, "mean_absolute_difference_in_changes_between_members_as_percent_of_their_mean_size": null}}}, {"quantity": "the lowest temperature at which the precursor by itself goes on depositing if its carbon can also become graphite with no barrier, in K", "methods_and_checks": ["Our own mean-field simulations of thermal ALD on one face of the film, every 25 °C from 50 to 650 °C, with rate constants from plane-wave DFT: rev-vdW-DF2's structures and vibrations, and each functional's single points. Doses are 10 Pa of the precursor for 2 s and 100 Pa of each co-reactant for 10 s. optB88-vdW is close kin to rev-vdW-DF2, and RPBE has no dispersion, which can give a molecule a false barrier to landing. The model has only the film's own surface and buries free carbon only where a quantity says so, so it can miss the decomposition that ends a real window. It assumes that by-products never return, so that an uphill cycle can run, that a dose of Si or B limits itself, and that just one layer of a compound film can react in a cycle, and mixes freely. It also assumes that H and a co-reactant's own species don't crowd the precursor's, though in DFT's layers they do. Many windows rest on that, so a note gives rev-vdW-DF2's value with shared crowding where it differs. Each cycle has its own list of steps, whose choice can change a carbon-bearing precursor's growth hundreds of times, and decide whether there is any. A full layer can jam, since a step's products need their whole size in it, which can give a false lack of growth. Growth can be very sensitive to those sizes: making one residue 7% smaller cut one cycle's a hundredfold, and giving fragments that differ only in H their own sizes, in place of one, moved some onsets by over 200 K, in several functionals alike. Growth counts as the film's where it's near its composition, the precursor doesn't go on depositing with its residues, and no one foreign solid stays favoured, with over one atom a nm² of its foreign elements on the face, through all the doses (in unlimited growth, the precursor's) of the last cycle, or of most of the last ones where they swing. One usually is after some dose, so a real film may be impure. Growth doesn't count as self-limited where a longer dose of the precursor, or of a co-reactant with Al or Zn, was found to raise the deposit steeply, to several layers. All four functionals put every checked deposition from a halide, a carbonyl or RuO4 too far uphill, by about half of its enthalpy's mean size, so a lack of growth, or etching, may be false even where they agree. This model missed our pass mark against published processes (70% of each outcome right, and temperatures within 50 K, better than guessing their median and 75% in order). So did an earlier version, whose cases guided its changes. It ran at its own doses, on flat faces, and is fitted to no case, but wasn't built blind to any. Growth counted, self-limited or not, at any temperature that the paper tried, unless one foreign solid stayed favoured. The figures are rev-vdW-DF2's. Its new cases are too few for a pass. Of 6 processes that grew the metal, it grew it in 3, but all of those are just old cases with one more dose. In 6 that grew an oxide or a nitride, it grew no metal, but nothing else either. For 7 precursors, its temperatures of decomposition were a mean 219 K from the published ones (42% of the absolute temperature; +162 K with its sign), or 120 K (23%; +40 K) if their carbon can become graphite, against 85 K for guessing their median. Many of the published ones are only upper bounds, and one is disputed. On the old cases, which are no test of the changes, it grew the metal in 19 of the 24 that did (RPBE in 4, and rev-vdW-DF2 in 2 if every adsorbate crowds every other), and wrongly in 3 of the 11 that didn't. It was off by 78 K (16%; +58 K) in 18 lowest reported temperatures of growth, against 47 K for guessing, and by 267 K (50%; +255 K) in 8 of decomposition, or 126 K (24%; +37 K) with graphite, against 86 K. Temperatures outside 50 to 650 °C count as those ends, and without graphite 9 of the 15 precursors didn't decompose below 650 °C. Most of the processes that grew the metal burn the ligands of Ru, Rh or Ir, and none confirms the model's growth from a chloride, or of a silicide or an aluminide. The model also missed our pass mark on published processes for Co, Cu, Ni, Pt, W and four nitrides, with no silicide or aluminide among them. They were listed beforehand, but the model was then changed after runs on closely related cycles, and a few weren't calculated. In rev-vdW-DF2 it grew the metal in 13 of 15 that did (7 if every adsorbate crowds every other, and 4 in RPBE), though two of those were only a Cu precursor's own decomposition. The count stayed at 13 until more of nitrogen's steps were added, which made it 14, but that came after these results had been seen, so the gain is no test. It grew the metal in just 2 of 12 more that had been set aside as poorer tests. It grew a conducting nitride in 2 of 10 that did, and only from 450 °C. Of 28 that gave an oxide, another nitride or nothing, it wrongly grew the conductor in 11 (4 with that crowding), and nothing in 14. With O₂ or O₃ as the only co-reactant, all 12 processes of Co, Cu, Ni and W really gave oxides, but it gave the metal in 7. It was off by a mean 122 K (23% of the absolute temperature; +89 K with its sign) in 11 lowest reported temperatures of growth, most of all on the nitrides, against 79 K for guessing their median. In 11 temperatures of decomposition, many only bounds and none on Cu or Ni, it was off by 264 K (51%; +264 K), or 135 K (26%; +84 K) with graphite, against 66 K. Those figures count as 650 °C the 2 that didn't grow below that, and the 7 that didn't decompose (1 with graphite)."], "members": [{"member": "Mo(110)", "note": "No temperature can be given in RPBE. The precursor's carbon has no sink in the model's main runs, so any that stays shuts the face, and limits the growth by assumption. A lack of deposition by the precursor alone, or a window's upper end, is therefore no sign that it's stable. In the other limit, if its carbon can also become graphite with no barrier, which may be too easy, the precursor alone first goes on depositing at 550 °C in rev-vdW-DF2. Only bare C atoms and chains become graphite, so any other fragments can jam the face, and delay that by over 100 K. Near or below the simulated amounts of C*, DFT's layers rebuild the face or react, so their saturation is unsure, and a real face may go on reacting.", "rev-vdW-DF2": 823.0, "r²SCAN+rVV10": 873.0, "optB88-vdW": 823.0}, {"member": "Mo(111)", "note": "No temperature can be given in RPBE. The precursor's carbon has no sink in the model's main runs, so any that stays shuts the face, and limits the growth by assumption. A lack of deposition by the precursor alone, or a window's upper end, is therefore no sign that it's stable. In the other limit, if its carbon can also become graphite with no barrier, which may be too easy, the precursor alone first goes on depositing at 225 °C in rev-vdW-DF2. Only bare C atoms and chains become graphite, so any other fragments can jam the face, and delay that by over 100 K.", "rev-vdW-DF2": 498.0, "r²SCAN+rVV10": 523.0, "optB88-vdW": 523.0}, {"member": "Mo(321)", "note": "No temperature can be given in RPBE. With shared crowding, 573 K. In the model all sites are alike, and each fragment and top has the best place that was found, so on this face every site can act as the step's edge, and the terraces have no paths of their own. The precursor's carbon has no sink in the model's main runs, so any that stays shuts the face, and limits the growth by assumption. A lack of deposition by the precursor alone, or a window's upper end, is therefore no sign that it's stable. In the other limit, if its carbon can also become graphite with no barrier, which may be too easy, the precursor alone first goes on depositing at 325 °C in rev-vdW-DF2. Only bare C atoms and chains become graphite, so any other fragments can jam the face, and delay that by over 100 K. Near or below the simulated amounts of C*, DFT's layers rebuild the face or react, so their saturation is unsure, and a real face may go on reacting.", "rev-vdW-DF2": 598.0, "r²SCAN+rVV10": 598.0, "optB88-vdW": 598.0}], "agreement": {"margin": 25.0, "all methods": {"on_each_member's_sign": {"agree": 3, "disagree": 0}, "on_each_pair's_order": {"agree": 3, "disagree": 0}}, "r²SCAN+rVV10 against rev-vdW-DF2": {"on_each_member's_sign": {"agree": 3, "disagree": 0}, "on_each_pair's_order": {"agree": 3, "disagree": 0}, "mean_difference": 25.0, "mean_absolute_difference_as_percent_of_the_mean_size": 3.9, "mean_absolute_difference_in_changes_between_members_as_percent_of_their_mean_size": 15.4}, "optB88-vdW against rev-vdW-DF2": {"on_each_member's_sign": {"agree": 3, "disagree": 0}, "on_each_pair's_order": {"agree": 3, "disagree": 0}, "mean_difference": 8.33, "mean_absolute_difference_as_percent_of_the_mean_size": 1.3, "mean_absolute_difference_in_changes_between_members_as_percent_of_their_mean_size": 7.7}}}, {"quantity": "the width of the film's window of self-limited growth up to 400 °C, in K (25 for each temperature in it)", "methods_and_checks": ["Our own mean-field simulations of thermal ALD on one face of the film, every 25 °C from 50 to 650 °C, with rate constants from plane-wave DFT: rev-vdW-DF2's structures and vibrations, and each functional's single points. Doses are 10 Pa of the precursor for 2 s and 100 Pa of each co-reactant for 10 s. optB88-vdW is close kin to rev-vdW-DF2, and RPBE has no dispersion, which can give a molecule a false barrier to landing. The model has only the film's own surface and buries free carbon only where a quantity says so, so it can miss the decomposition that ends a real window. It assumes that by-products never return, so that an uphill cycle can run, that a dose of Si or B limits itself, and that just one layer of a compound film can react in a cycle, and mixes freely. It also assumes that H and a co-reactant's own species don't crowd the precursor's, though in DFT's layers they do. Many windows rest on that, so a note gives rev-vdW-DF2's value with shared crowding where it differs. Each cycle has its own list of steps, whose choice can change a carbon-bearing precursor's growth hundreds of times, and decide whether there is any. A full layer can jam, since a step's products need their whole size in it, which can give a false lack of growth. Growth can be very sensitive to those sizes: making one residue 7% smaller cut one cycle's a hundredfold, and giving fragments that differ only in H their own sizes, in place of one, moved some onsets by over 200 K, in several functionals alike. Growth counts as the film's where it's near its composition, the precursor doesn't go on depositing with its residues, and no one foreign solid stays favoured, with over one atom a nm² of its foreign elements on the face, through all the doses (in unlimited growth, the precursor's) of the last cycle, or of most of the last ones where they swing. One usually is after some dose, so a real film may be impure. Growth doesn't count as self-limited where a longer dose of the precursor, or of a co-reactant with Al or Zn, was found to raise the deposit steeply, to several layers. All four functionals put every checked deposition from a halide, a carbonyl or RuO4 too far uphill, by about half of its enthalpy's mean size, so a lack of growth, or etching, may be false even where they agree. This model missed our pass mark against published processes (70% of each outcome right, and temperatures within 50 K, better than guessing their median and 75% in order). So did an earlier version, whose cases guided its changes. It ran at its own doses, on flat faces, and is fitted to no case, but wasn't built blind to any. Growth counted, self-limited or not, at any temperature that the paper tried, unless one foreign solid stayed favoured. The figures are rev-vdW-DF2's. Its new cases are too few for a pass. Of 6 processes that grew the metal, it grew it in 3, but all of those are just old cases with one more dose. In 6 that grew an oxide or a nitride, it grew no metal, but nothing else either. For 7 precursors, its temperatures of decomposition were a mean 219 K from the published ones (42% of the absolute temperature; +162 K with its sign), or 120 K (23%; +40 K) if their carbon can become graphite, against 85 K for guessing their median. Many of the published ones are only upper bounds, and one is disputed. On the old cases, which are no test of the changes, it grew the metal in 19 of the 24 that did (RPBE in 4, and rev-vdW-DF2 in 2 if every adsorbate crowds every other), and wrongly in 3 of the 11 that didn't. It was off by 78 K (16%; +58 K) in 18 lowest reported temperatures of growth, against 47 K for guessing, and by 267 K (50%; +255 K) in 8 of decomposition, or 126 K (24%; +37 K) with graphite, against 86 K. Temperatures outside 50 to 650 °C count as those ends, and without graphite 9 of the 15 precursors didn't decompose below 650 °C. Most of the processes that grew the metal burn the ligands of Ru, Rh or Ir, and none confirms the model's growth from a chloride, or of a silicide or an aluminide. The model also missed our pass mark on published processes for Co, Cu, Ni, Pt, W and four nitrides, with no silicide or aluminide among them. They were listed beforehand, but the model was then changed after runs on closely related cycles, and a few weren't calculated. In rev-vdW-DF2 it grew the metal in 13 of 15 that did (7 if every adsorbate crowds every other, and 4 in RPBE), though two of those were only a Cu precursor's own decomposition. The count stayed at 13 until more of nitrogen's steps were added, which made it 14, but that came after these results had been seen, so the gain is no test. It grew the metal in just 2 of 12 more that had been set aside as poorer tests. It grew a conducting nitride in 2 of 10 that did, and only from 450 °C. Of 28 that gave an oxide, another nitride or nothing, it wrongly grew the conductor in 11 (4 with that crowding), and nothing in 14. With O₂ or O₃ as the only co-reactant, all 12 processes of Co, Cu, Ni and W really gave oxides, but it gave the metal in 7. It was off by a mean 122 K (23% of the absolute temperature; +89 K with its sign) in 11 lowest reported temperatures of growth, most of all on the nitrides, against 79 K for guessing their median. In 11 temperatures of decomposition, many only bounds and none on Cu or Ni, it was off by 264 K (51%; +264 K), or 135 K (26%; +84 K) with graphite, against 66 K. Those figures count as 650 °C the 2 that didn't grow below that, and the 7 that didn't decompose (1 with graphite)."], "members": [{"member": "Mo(110)", "note": "The precursor's carbon has no sink in the model's main runs, so any that stays shuts the face, and limits the growth by assumption. A lack of deposition by the precursor alone, or a window's upper end, is therefore no sign that it's stable. In the other limit, if its carbon can also become graphite with no barrier, which may be too easy, the precursor alone first goes on depositing at 550 °C in rev-vdW-DF2. Only bare C atoms and chains become graphite, so any other fragments can jam the face, and delay that by over 100 K. Near or below the simulated amounts of C*, DFT's layers rebuild the face or react, so their saturation is unsure, and a real face may go on reacting.", "rev-vdW-DF2": 0.0, "r²SCAN+rVV10": 0.0, "optB88-vdW": 0.0, "RPBE": 0.0}, {"member": "Mo(111)", "note": "The precursor's carbon has no sink in the model's main runs, so any that stays shuts the face, and limits the growth by assumption. A lack of deposition by the precursor alone, or a window's upper end, is therefore no sign that it's stable. In the other limit, if its carbon can also become graphite with no barrier, which may be too easy, the precursor alone first goes on depositing at 225 °C in rev-vdW-DF2. Only bare C atoms and chains become graphite, so any other fragments can jam the face, and delay that by over 100 K.", "rev-vdW-DF2": 0.0, "r²SCAN+rVV10": 0.0, "optB88-vdW": 0.0, "RPBE": 0.0}, {"member": "Mo(321)", "note": "In the model all sites are alike, and each fragment and top has the best place that was found, so on this face every site can act as the step's edge, and the terraces have no paths of their own. The precursor's carbon has no sink in the model's main runs, so any that stays shuts the face, and limits the growth by assumption. A lack of deposition by the precursor alone, or a window's upper end, is therefore no sign that it's stable. In the other limit, if its carbon can also become graphite with no barrier, which may be too easy, the precursor alone first goes on depositing at 325 °C in rev-vdW-DF2. Only bare C atoms and chains become graphite, so any other fragments can jam the face, and delay that by over 100 K. Near or below the simulated amounts of C*, DFT's layers rebuild the face or react, so their saturation is unsure, and a real face may go on reacting.", "rev-vdW-DF2": 0.0, "r²SCAN+rVV10": 0.0, "optB88-vdW": 0.0, "RPBE": 0.0}], "agreement": {"margin": 25.0, "all methods but RPBE": {"on_each_member's_sign": {"agree": 0, "disagree": 0, "too_close_to_tell": 3}, "on_each_pair's_order": {"agree": 0, "disagree": 0, "too_close_to_tell": 3}}, "all methods": {"on_each_member's_sign": {"agree": 0, "disagree": 0, "too_close_to_tell": 3}, "on_each_pair's_order": {"agree": 0, "disagree": 0, "too_close_to_tell": 3}}, "r²SCAN+rVV10 against rev-vdW-DF2": {"on_each_member's_sign": {"agree": 0, "disagree": 0, "too_close_to_tell": 3}, "on_each_pair's_order": {"agree": 0, "disagree": 0, "too_close_to_tell": 3}, "mean_difference": 0.0, "mean_absolute_difference_as_percent_of_the_mean_size": null, "mean_absolute_difference_in_changes_between_members_as_percent_of_their_mean_size": null}, "optB88-vdW against rev-vdW-DF2": {"on_each_member's_sign": {"agree": 0, "disagree": 0, "too_close_to_tell": 3}, "on_each_pair's_order": {"agree": 0, "disagree": 0, "too_close_to_tell": 3}, "mean_difference": 0.0, "mean_absolute_difference_as_percent_of_the_mean_size": null, "mean_absolute_difference_in_changes_between_members_as_percent_of_their_mean_size": null}, "RPBE against rev-vdW-DF2": {"on_each_member's_sign": {"agree": 0, "disagree": 0, "too_close_to_tell": 3}, "on_each_pair's_order": {"agree": 0, "disagree": 0, "too_close_to_tell": 3}, "mean_difference": 0.0, "mean_absolute_difference_as_percent_of_the_mean_size": null, "mean_absolute_difference_in_changes_between_members_as_percent_of_their_mean_size": null}}}]}